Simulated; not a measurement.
{"series": "Single impacts of an atom at 25 eV on Si(100)-(2×1), with one H on each dimer atom, along the normal, aimed at point 1 of an evenly scattered sequence", "what_changes": "the projectile", "about": "These values are gathered from the members' own records, and the series may have further members that aren't given here. A pair of members is compared in the methods that have both. The methods disagree on it if two put it in opposite orders, each by more than any stated margin, and it's otherwise too close to tell if one is within that margin. Signs are counted likewise. A percentage is null where the mean size is within the margin. Agreement between methods doesn't show that they're right.", "quantities": [{"quantity": "the share of its energy that the projectile takes away, in %", "methods_and_checks": ["Each value is from one trajectory of a neutral atom into a slab at rest, by Born–Oppenheimer dynamics in VASP in the functional that is named. It hasn't been checked against measurements. The periodic cells are small, which can change what leaves and the damage. Such cells were tested against much larger ones with Ar, on a learned potential. Where either cell lost an atom off its top, both lost as many in about 70%. The counts of broken bonds differed by 28% of their mean. Bonds are judged by distance."], "members": [{"member": "H", "note": "In r²SCAN: The H is reflected, and keeps 20.14 eV (80.6% of its energy). Nothing else leaves within 109 fs. No bond is left broken or new. Its own record lists a doubt.", "r²SCAN": 80.6}, {"member": "He", "note": "In r²SCAN: The He is reflected, and keeps 15.49 eV (62.0% of its energy). Nothing else leaves within 525 fs. No bond is left broken or new. Its own record lists a doubt.", "r²SCAN": 62.0}, {"member": "Ne", "note": "In r²SCAN: The Ne is reflected, and keeps 1.57 eV (6.3% of its energy). Nothing else leaves within 285 fs. The impact reaches the slab's back, so the slab wasn't relaxed. Its own record lists a doubt.", "r²SCAN": 6.3}, {"member": "Ar", "note": "In r²SCAN: The Ar hasn't left by the end, when it's 3.4 Å beneath the host's top, with 0.0 eV of kinetic energy. Nothing leaves within 552 fs. The impact reaches the slab's back, so the slab wasn't relaxed. Its own record lists a doubt.", "r²SCAN": 0.0}, {"member": "Kr", "note": "In r²SCAN: The Kr hasn't left by the end, when it's 1.5 Å beneath the host's top, with 0.3 eV of kinetic energy. Once relaxed it lies 3.2 Å above the host's top, 3.37 Å from the nearest H. Nothing leaves within 567 fs. Once relaxed, atoms of the slab that have moved by over 1 Å: 3 Si and 2 H (the deepest began 3.8 Å beneath the host's top). The furthest move is 4.21 Å. Bonds between its remaining atoms that are broken: 6 Si–Si. New ones: 8 Si–Si (2.22 to 2.68 Å). Its own record lists a doubt."}, {"member": "Xe", "note": "In r²SCAN: The Xe is still trapped at the end, and once relaxed lies 2.7 Å beneath the host's top, 2.65 Å from the nearest Si. Nothing leaves within 574 fs. Once relaxed, atoms of the slab that have moved by over 1 Å: 3 Si (the deepest began 2.4 Å beneath the host's top). The furthest move is 4.57 Å. Bonds between its remaining atoms that are broken: 5 Si–Si. New ones: 6 Si–Si (2.31 to 2.52 Å). Its own record lists a doubt.", "r²SCAN": 0.0}]}, {"quantity": "the projectile's greatest depth beneath the host's highest atom, in Å", "methods_and_checks": ["Each value is from one trajectory of a neutral atom into a slab at rest, by Born–Oppenheimer dynamics in VASP in the functional that is named. It hasn't been checked against measurements."], "members": [{"member": "H", "note": "Its own record lists a doubt.", "r²SCAN": 1.8}, {"member": "He", "note": "Its own record lists a doubt.", "r²SCAN": 1.71}, {"member": "Ne", "note": "Its own record lists a doubt.", "r²SCAN": 1.5}, {"member": "Ar", "note": "Its own record lists a doubt.", "r²SCAN": 3.83}, {"member": "Kr", "note": "Its own record lists a doubt.", "r²SCAN": 3.87}, {"member": "Xe", "note": "Its own record lists a doubt.", "r²SCAN": 3.92}]}, {"quantity": "the greatest kinetic energy of any of the slab's atoms, in eV", "methods_and_checks": ["Each value is from one trajectory of a neutral atom into a slab at rest, by Born–Oppenheimer dynamics in VASP in the functional that is named. It hasn't been checked against measurements."], "members": [{"member": "H", "note": "Its own record lists a doubt.", "r²SCAN": 3.13}, {"member": "He", "note": "Its own record lists a doubt.", "r²SCAN": 8.39}, {"member": "Ne", "note": "Its own record lists a doubt.", "r²SCAN": 14.22}, {"member": "Ar", "note": "Its own record lists a doubt.", "r²SCAN": 12.11}, {"member": "Kr", "note": "Its own record lists a doubt.", "r²SCAN": 8.28}, {"member": "Xe", "note": "Its own record lists a doubt.", "r²SCAN": 5.6}]}, {"quantity": "the potential energy at the step with the greatest force on the projectile, in eV", "methods_and_checks": ["Single points in VASP on structures from one r²SCAN trajectory for each member, counted from the slab at rest and the projectile far away. All the methods share those structures, and what an impact leaves is partly chance, so their agreement doesn't make a jump between members a trend. No such energy has been checked against a measurement."], "members": [{"member": "H", "note": "Its own record lists a doubt.", "r²SCAN": 22.72, "r²SCAN+rVV10": 22.7, "PBEsol": 22.57, "RPBE": 22.93}, {"member": "He", "note": "Its own record lists a doubt.", "r²SCAN": 21.87, "r²SCAN+rVV10": 21.84, "PBEsol": 21.76, "RPBE": 22.41}, {"member": "Ne", "note": "Its own record lists a doubt.", "r²SCAN": 16.02, "r²SCAN+rVV10": 15.92, "PBEsol": 15.64, "RPBE": 16.7}, {"member": "Ar", "note": "Its own record lists a doubt.", "r²SCAN": 13.77, "r²SCAN+rVV10": 13.59, "PBEsol": 12.89, "RPBE": 14.29}, {"member": "Kr", "note": "Its own record lists a doubt.", "r²SCAN": 11.13, "r²SCAN+rVV10": 10.9, "PBEsol": 10.17, "RPBE": 11.66}, {"member": "Xe", "note": "Its own record lists a doubt.", "r²SCAN": 8.2, "r²SCAN+rVV10": 7.9, "PBEsol": 7.17, "RPBE": 8.63}], "agreement": {"margin": 0.2, "all methods": {"on_each_member's_sign": {"agree": 6, "disagree": 0}, "on_each_pair's_order": {"agree": 15, "disagree": 0}}, "r²SCAN+rVV10 against r²SCAN": {"on_each_member's_sign": {"agree": 6, "disagree": 0}, "on_each_pair's_order": {"agree": 15, "disagree": 0}, "mean_difference": -0.143, "mean_absolute_difference_as_percent_of_the_mean_size": 0.9, "mean_absolute_difference_in_changes_between_members_as_percent_of_their_mean_size": 1.9}, "PBEsol against r²SCAN": {"on_each_member's_sign": {"agree": 6, "disagree": 0}, "on_each_pair's_order": {"agree": 15, "disagree": 0}, "mean_difference": -0.585, "mean_absolute_difference_as_percent_of_the_mean_size": 3.7, "mean_absolute_difference_in_changes_between_members_as_percent_of_their_mean_size": 7.0}, "RPBE against r²SCAN": {"on_each_member's_sign": {"agree": 6, "disagree": 0}, "on_each_pair's_order": {"agree": 15, "disagree": 0}, "mean_difference": 0.485, "mean_absolute_difference_as_percent_of_the_mean_size": 3.1, "mean_absolute_difference_in_changes_between_members_as_percent_of_their_mean_size": 2.5}}}, {"quantity": "the lasting energy of the relaxed slab and of all that left it, in eV", "methods_and_checks": ["Single points in VASP on structures from one r²SCAN trajectory for each member, counted from the slab at rest and the projectile far away. All the methods share those structures, and what an impact leaves is partly chance, so their agreement doesn't make a jump between members a trend. No such energy has been checked against a measurement. The periodic cells are small, which can change what leaves and the damage. Such cells were tested against much larger ones with Ar, on a learned potential. Where either cell lost an atom off its top, both lost as many in about 70%. The counts of broken bonds differed by 28% of their mean. Bonds are judged by distance."], "members": [{"member": "H", "note": "No bond is left broken or new. Its own record lists a doubt."}, {"member": "He", "note": "No bond is left broken or new. Its own record lists a doubt."}, {"member": "Ne", "note": "The impact reaches the slab's back, so the slab wasn't relaxed. Its own record lists a doubt."}, {"member": "Ar", "note": "The impact reaches the slab's back, so the slab wasn't relaxed. Its own record lists a doubt."}, {"member": "Kr", "note": "One k-point couples the damage to its periodic images, so each method's value includes +0.71 eV, by which a shifted 2×2 mesh changes r²SCAN's on the same structures. Its own record lists a doubt.", "r²SCAN": 10.01, "r²SCAN+rVV10": 9.89, "PBEsol": 8.64, "RPBE": 8.95}, {"member": "Xe", "note": "One k-point couples the damage to its periodic images, so each method's value includes +0.62 eV, by which a shifted 2×2 mesh changes r²SCAN's on the same structures. Its own record lists a doubt.", "r²SCAN": 12.43, "r²SCAN+rVV10": 12.12, "PBEsol": 10.65, "RPBE": 11.7}], "agreement": {"margin": 0.3, "all methods": {"on_each_member's_sign": {"agree": 2, "disagree": 0}, "on_each_pair's_order": {"agree": 1, "disagree": 0}}, "r²SCAN+rVV10 against r²SCAN": {"on_each_member's_sign": {"agree": 2, "disagree": 0}, "on_each_pair's_order": {"agree": 1, "disagree": 0}, "mean_difference": -0.215, "mean_absolute_difference_as_percent_of_the_mean_size": 1.9, "mean_absolute_difference_in_changes_between_members_as_percent_of_their_mean_size": 7.9}, "PBEsol against r²SCAN": {"on_each_member's_sign": {"agree": 2, "disagree": 0}, "on_each_pair's_order": {"agree": 1, "disagree": 0}, "mean_difference": -1.57, "mean_absolute_difference_as_percent_of_the_mean_size": 14.0, "mean_absolute_difference_in_changes_between_members_as_percent_of_their_mean_size": 16.9}, "RPBE against r²SCAN": {"on_each_member's_sign": {"agree": 2, "disagree": 0}, "on_each_pair's_order": {"agree": 1, "disagree": 0}, "mean_difference": -0.895, "mean_absolute_difference_as_percent_of_the_mean_size": 8.0, "mean_absolute_difference_in_changes_between_members_as_percent_of_their_mean_size": 13.6}}}]}